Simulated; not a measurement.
{"formula": "TlRu2(P2O7)2", "space_group": "P-1", "property": "magnetic ordering temperature, exchange couplings and magnons", "method": {"name": "r²SCAN fit to collinear orders' energies, with a classical Monte Carlo", "program": "The DFT code and UppASD 6.0.2", "known_error": "On insulators in our tests, it came within a quarter of the measured ordering temperature for 8 of 17, and was mostly too high."}, "notes": ["These values belong to the calculated collinear order, which may well not be the real one, and another order would have others.", "The couplings are from the energies of collinear orders, with the relaxed crystal held. 26 runs were made, in cells of up to 42 atoms. The k-meshes have 36 to 72 points.", "The Curie–Weiss temperature is much rougher than an ordering temperature, and can have the wrong sign where couplings compete.", "A coupling's neighbours are the number of such pairs that an atom of its first site has, on average.", "An element's sites are numbered as they come in the structure.", "The values leave out spin–orbit coupling.", "The remaining notes are on the crystal's structure and ground state.", "The ground state's band edges weren't searched for again with spin–orbit coupling, so its gap with that may be too wide. The ground state's two gaps alone don't show whether spin–orbit coupling has inverted the bands.", "The magnetic orders were compared without spin–orbit coupling, which is strong on Ru, and can change which is lowest.", "r²SCAN can choose the wrong magnetic order, or give one to a crystal that really has none."], "caution": "Some of these results are doubtful; see the notes after them.", "values": {"neel_temperature_K": null, "mean_field_temperature_K": null, "curie_weiss_temperature_K": 8.0, "model_keeps_the_order": null, "magnon_bandwidth_meV": null, "mean_spins_with_what_they_induce_μB": {"Ru1": 1.2, "Ru2": 1.8}, "chief_couplings": [{"pair": "Ru2–Ru2", "distance_Å": 4.81, "neighbours": 2, "spins": "opposed", "J_meV": -4.12}, {"pair": "Ru1–Ru2", "distance_Å": 5.35, "neighbours": 2, "spins": "opposed", "J_meV": -1.04}, {"pair": "Ru1–Ru2", "distance_Å": 5.59, "neighbours": 2, "spins": "parallel", "J_meV": 3.8}, {"pair": "Ru1–Ru2", "distance_Å": 6.25, "neighbours": 2, "spins": "opposed", "J_meV": 1.7}]}, "structure": {"cell": {"a": 4.814, "b": 7.267, "c": 7.903, "alpha": 91.07, "beta": 92.34, "gamma": 105.42}, "sites": [["Tl", "1a", 0, 0, 0], ["Ru", "1b", 0, 0, 0.5], ["Ru", "1e", 0.5, 0.5, 0], ["P", "2i", 0.0272, 0.618, 0.751], ["P", "2i", 0.383, 0.7553, 0.3098], ["O", "2i", 0.0963, 0.8022, 0.6604], ["O", "2i", 0.1227, 0.3653, 0.0828], ["O", "2i", 0.1898, 0.5485, 0.3609], ["O", "2i", 0.1981, 0.8963, 0.3137], ["O", "2i", 0.3021, 0.5568, 0.7901], ["O", "2i", 0.3647, 0.2028, 0.5633], ["O", "2i", 0.4636, 0.7384, 0.1236]], "relaxed_in": "r²SCAN", "starting_structure": "a guess, made by putting other elements into another crystal's structure, and relaxing or resizing it with learned potentials"}, "ground_state": {"method": "r²SCAN", "program": "dft", "energy_above_hull_meV_per_atom": 0, "magnetic_order": "antiferromagnetic", "kind_of_order_is_decided_in_this_method": false}, "notes_on_the_results": {"notes": ["They are fitted to E = −Σ J e·e over pairs of unit vectors, so a positive J favours parallel spins. There are 7 couplings, out to 7.3 Å, which take in those of longer bonds. Of the couplings, 3 are too small to tell from none, and taken as none. The fit has no separate term for one bond within that reach, at 7.27 Å, so its coupling is either missing or taken in by others. The fit misses the energies by 0.71 meV per spin, where those energies span 14 meV per spin. So large a misfit could hide weak couplings that matter, so the results are rough.", "All of one atom's couplings add up to: Ru1 +6.29, Ru2 +14.5 meV. In such a sum each counts as positive where it favours this order. In the model, parallel spins lie 2.8 meV per spin above this order, with the structure held.", "Cooled in UppASD, the model ends in a spiral or canted state, 0.11 meV per spin below this order. That gain is 2.2% of the cooled state's energy. In that state the Ru2–Ru2 pairs at 4.81 Å that are opposed in this order have a mean cosine of −0.66, and the Ru1–Ru2 pairs at 6.25 Å that are opposed in this order have a mean cosine of −0.30. The gain is under twice what the fit misses its own energies by, so it doesn't show which state is really lower.", "In a classical Monte Carlo (UppASD) the cooled state orders at 19 K, against 45 K in mean field. Since that state isn't the collinear order that was calculated, neither of its temperatures is given as a value.", "With the same couplings, quantum spins that all had one S would have mean-field and Curie–Weiss temperatures (S + 1)/S times as large as these classical ones. But the model's moments differ in size, and if the real spins do too, no such factor holds.", "The remaining notes are on the crystal's structure and ground state.", "Without a U, the gap in r²SCAN of a compound with moments on an open d shell can be several times too narrow."]}, "run_times": {"this_property": ["r²SCAN single point, 26 runs (spin-polarised): from 22 s to 88 s (both of those: 42 atoms, 36 k-points) on 16 vCPUs, summing to 21 min.", "UppASD, classical Heisenberg Monte Carlo temperature scan with the model's ground state (4 spins and 14 couplings per cell, supercells of some thousands of spins): 1.9 min on 16 vCPUs (AMD EPYC).", "Together these used 6.0 vCPU-hours."]}}